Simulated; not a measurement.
{"series": "Ideal strengths of D0a Cu3Sn", "what_changes": "the load", "about": "These values are gathered from the members' own records, and the series may have further members that aren't given here. A pair of members is compared in the methods that have both. The methods disagree on it if two put it in opposite orders, each by more than any stated margin, and it's otherwise too close to tell if one is within that margin. Signs are counted likewise. A percentage is null where the mean size is within the margin. Agreement between methods doesn't show that they're right.", "quantities": [{"quantity": "the peak stress, in GPa", "methods_and_checks": [{"for": ["tension along [0 0 1]", "tension along [0 1 0]", "tension along [1 0 0]"], "about": "The ideal strength is the first peak of the true stress against the engineering strain, along a path that keeps the cell's periodicity and the symmetry that the load leaves. It is an upper bound for a crystal with no defects, and real ones usually fail far below it. Each functional followed its own path in VASP 6.6.1 (a patched build). On the cases calculated so far, the main method missed its check against published measurements, most of them taken from abstracts or at second hand: the limit in tension should be at least the strength of the best whiskers, nanowires and sheets, and was 2.4 times that at the median of 31 axes. But it was over 10% below in 5, mostly fcc metals along [1 1 0], whose measurements are themselves doubtful. Over all, the order was right in 84% of the pairs whose measurements differ by over 30%."}, {"for": ["shear on (0 0 1) along [0 1 0]", "shear on (0 1 0) along [0 0 1]", "shear on (0 1 0) along [1 0 0]"], "about": "The ideal strength is the first peak of the true stress against the engineering strain, along a path that keeps the cell's periodicity and the symmetry that the load leaves. It is an upper bound for a crystal with no defects, and real ones usually fail far below it. Each functional followed its own path in VASP 6.6.1 (a patched build). On the cases calculated so far, the main method missed its check against published measurements, most of them taken from abstracts or at second hand: a crystal's lowest limit in shear differed from the stress at an indenter's first pop-in by 38% (1.9 GPa) at the median of 22 crystals, and was the higher in 12, and the order was right in 83% of the pairs whose measurements differ by over 30%."}], "members": [{"member": "tension along [0 0 1]", "r2SCAN": 7.19, "PBEsol": 6.76, "RPBE": 4.78}, {"member": "tension along [0 1 0]", "note": "In r²SCAN the path becomes unstable at about 9.7% strain and 7.31 GPa, which is 83% of its highest stress, by a soft phonon at Γ. Beyond that the crystal would leave this path. It may fail there, or turn into a less symmetric form that carries more, which wasn't followed. In r²SCAN the structure changes abruptly, or the stress dips, just past 10.6% strain and 7.38 GPa, so its highest stress may be another form's. In RPBE the structure changes abruptly, or the stress dips, just past 18.8% strain and 6.51 GPa, so its highest stress may be another form's.", "r2SCAN": 8.84, "PBEsol": 10.7, "RPBE": 7.17}, {"member": "tension along [1 0 0]", "r2SCAN": 5.92, "PBEsol": 6.16, "RPBE": 4.92}, {"member": "shear on (0 0 1) along [0 1 0]", "r2SCAN": 5.54, "PBEsol": 5.59, "RPBE": 4.22}, {"member": "shear on (0 1 0) along [0 0 1]", "r2SCAN": 4.8, "PBEsol": 4.86, "RPBE": 3.76}, {"member": "shear on (0 1 0) along [1 0 0]", "r2SCAN": 5.82, "PBEsol": 5.74, "RPBE": 4.43}], "agreement": {"margin": 0.2, "all methods": {"on_each_member's_sign": {"agree": 6, "disagree": 0}, "on_each_pair's_order": {"agree": 12, "disagree": 0, "too_close_to_tell": 3}}, "PBEsol against r2SCAN": {"on_each_member's_sign": {"agree": 6, "disagree": 0}, "on_each_pair's_order": {"agree": 13, "disagree": 0, "too_close_to_tell": 2}, "mean_difference": 0.283, "mean_absolute_difference_as_percent_of_the_mean_size": 7.1, "mean_absolute_difference_in_changes_between_members_as_percent_of_their_mean_size": 49.2}, "RPBE against r2SCAN": {"on_each_member's_sign": {"agree": 6, "disagree": 0}, "on_each_pair's_order": {"agree": 13, "disagree": 0, "too_close_to_tell": 2}, "mean_difference": -1.47, "mean_absolute_difference_as_percent_of_the_mean_size": 23.2, "mean_absolute_difference_in_changes_between_members_as_percent_of_their_mean_size": 35.7}}}, {"quantity": "the strain at the peak, in per cent", "methods_and_checks": [{"for": ["tension along [0 0 1]", "tension along [0 1 0]", "tension along [1 0 0]"], "about": "The ideal strength is the first peak of the true stress against the engineering strain, along a path that keeps the cell's periodicity and the symmetry that the load leaves. It is an upper bound for a crystal with no defects, and real ones usually fail far below it. Each functional followed its own path in VASP 6.6.1 (a patched build). On the cases calculated so far, the main method missed its check against published measurements, most of them taken from abstracts or at second hand: the limit in tension should be at least the strength of the best whiskers, nanowires and sheets, and was 2.4 times that at the median of 31 axes. But it was over 10% below in 5, mostly fcc metals along [1 1 0], whose measurements are themselves doubtful. Over all, the order was right in 84% of the pairs whose measurements differ by over 30%."}, {"for": ["shear on (0 0 1) along [0 1 0]", "shear on (0 1 0) along [0 0 1]", "shear on (0 1 0) along [1 0 0]"], "about": "The ideal strength is the first peak of the true stress against the engineering strain, along a path that keeps the cell's periodicity and the symmetry that the load leaves. It is an upper bound for a crystal with no defects, and real ones usually fail far below it. Each functional followed its own path in VASP 6.6.1 (a patched build). On the cases calculated so far, the main method missed its check against published measurements, most of them taken from abstracts or at second hand: a crystal's lowest limit in shear differed from the stress at an indenter's first pop-in by 38% (1.9 GPa) at the median of 22 crystals, and was the higher in 12, and the order was right in 83% of the pairs whose measurements differ by over 30%."}], "members": [{"member": "tension along [0 0 1]", "r2SCAN": 16.2, "PBEsol": 15.0, "RPBE": 15.0}, {"member": "tension along [0 1 0]", "note": "In r²SCAN the path becomes unstable at about 9.7% strain and 7.31 GPa, which is 83% of its highest stress, by a soft phonon at Γ. Beyond that the crystal would leave this path. It may fail there, or turn into a less symmetric form that carries more, which wasn't followed. In r²SCAN the structure changes abruptly, or the stress dips, just past 10.6% strain and 7.38 GPa, so its highest stress may be another form's. In RPBE the structure changes abruptly, or the stress dips, just past 18.8% strain and 6.51 GPa, so its highest stress may be another form's.", "r2SCAN": 43.8, "PBEsol": 42.5, "RPBE": 32.5}, {"member": "tension along [1 0 0]", "r2SCAN": 10.0, "PBEsol": 10.0, "RPBE": 10.0}, {"member": "shear on (0 0 1) along [0 1 0]", "r2SCAN": 12.8, "PBEsol": 12.2, "RPBE": 12.2}, {"member": "shear on (0 1 0) along [0 0 1]", "r2SCAN": 12.2, "PBEsol": 12.2, "RPBE": 12.1}, {"member": "shear on (0 1 0) along [1 0 0]", "r2SCAN": 17.5, "PBEsol": 17.5, "RPBE": 17.5}], "agreement": {"margin": 2.0, "all methods": {"on_each_member's_sign": {"agree": 6, "disagree": 0}, "on_each_pair's_order": {"agree": 13, "disagree": 0, "too_close_to_tell": 2}}, "PBEsol against r2SCAN": {"on_each_member's_sign": {"agree": 6, "disagree": 0}, "on_each_pair's_order": {"agree": 13, "disagree": 0, "too_close_to_tell": 2}, "mean_difference": -0.517, "mean_absolute_difference_as_percent_of_the_mean_size": 2.8, "mean_absolute_difference_in_changes_between_members_as_percent_of_their_mean_size": 5.7}, "RPBE against r2SCAN": {"on_each_member's_sign": {"agree": 6, "disagree": 0}, "on_each_pair's_order": {"agree": 13, "disagree": 0, "too_close_to_tell": 2}, "mean_difference": -2.2, "mean_absolute_difference_as_percent_of_the_mean_size": 11.7, "mean_absolute_difference_in_changes_between_members_as_percent_of_their_mean_size": 32.2}}}]}